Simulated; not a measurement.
{"formula": "Ba2YNbO6", "space_group": "I4/m", "property": "Bader charges", "method": {"name": "r²SCAN, with Bader's analysis of the density", "program": "our DFT code", "known_error": "In our tests on over 100 crystals, our DFT code's and VASP's mean charges of an element differed by 0.01 e in the median, and by about 0.3 e at most, in perchlorates, where our DFT code's match a calculation with all the electrons."}, "notes": ["A Bader charge is not an oxidation state: in a salt it's usually smaller, and in an alloy it also counts how the atoms share the space.", "Our own script averages the atoms' charges, and gives any maximum of the density on a bond between two like atoms of a non-metal or metalloid to those atoms.", "The remaining notes are on the crystal's structure and ground state.", "In a wide-gap oxide of Ti, V, Nb, Ta, Mo or W, the gap in r²SCAN is typically 0 to 15% below the measured edge of absorption, by our tests."], "structure": {"cell": {"a": 5.964, "c": 8.486}, "sites": [["Ba", "4d", 0, 0.5, 0.25], ["Y", "2a", 0, 0, 0], ["Nb", "2b", 0, 0, 0.5], ["O", "4e", 0, 0, 0.2643], ["O", "8h", 0.2375, 0.2917, 0]], "relaxed_in": "r²SCAN", "starting_structure": "a guess, made by putting other elements into another crystal's structure, and relaxing or resizing it with learned potentials"}, "values": {"mean_charges_e": {"Ba": 1.58, "Y": 2.21, "Nb": 2.87, "O": -1.37}, "mean_basin_volumes_Å3": {"Ba": 22.9, "Y": 11.9, "Nb": 8.8, "O": 14.1}}, "ground_state": {"method": "r²SCAN", "program": "our DFT code", "energy_above_hull_meV_per_atom": 0, "magnetic_order": "none"}, "run_times": {"this_property": ["Our DFT code, r²SCAN single point with Bader charges (10 atoms, 245 k-points): 14 s on 4 vCPUs (AMD EPYC)."]}}